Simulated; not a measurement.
{"series": "Clusters of 6 atoms on W(110), with half a layer of O in threefold hollows (2×1)", "what_changes": "the metal", "about": "These values are gathered from the members' own records, and the series may have further members that aren't given here. A pair of members is compared in the methods that have both. The methods disagree on it if two put it in opposite orders, each by more than any stated margin, and it's otherwise too close to tell if one is within that margin. Signs are counted likewise. A percentage is null where the mean size is within the margin. Agreement between methods doesn't show that they're right.", "quantities": [{"quantity": "heaped less flat, for the whole cluster (positive if flat is lower), in eV", "methods_and_checks": ["Slab DFT in our DFT code, on the lowest flat and heaped clusters that a search with learned potentials and DFT found. Each semilocal method relaxed those, and any hybrid's or VASP's values are single points. A positive binding is a gain. One that breaks or much stretches a bond of the slab counts as reacted, and is used only where no other was found, or where most clusters react. A cluster is heaped if an atom sits on top of others, or stands over 1.2 Å above one and clearly further from the slab, so an upright one counts. Any other is called flat, and can be tilted, puckered or even three-dimensional. Either may be a saddle. This method missed our own marks against measurements. In r²SCAN+rVV10, dimers' binding on metals had a median error of 47% (0.09 eV; always guessing the measured median gives 34%), too strong in 6 of 14, with the right sign in 10 of 11 changes over 0.1 eV. Lone atoms' binding, nearly all on metals, had a median error of 26% (0.53 eV; always guessing the measured median gives 15%), too strong in 21 of 26, with the right sign in 48 of 62 changes over 0.1 eV. Whether the flat cluster of six is the lower gave the observed wetting in 50 of 59 pairs, and wrongly said 'wets' in 9 and 'does not wet' in 0, while guessing that metals alone are wetted gets 50. No nitride, silica or passivated face was among these. The search can miss a form's lowest cluster, and the slab, its mesh or a sheet's cell can be too small. A search of twice the effort from another seed, on 25 random pairs whose surface mostly stays intact, ended over 0.1 eV lower for 8 of 129 structures and as much higher for 1 (by at most 1.2 eV, or 11% of that one's binding against free atoms). It found 6 forms that the first hadn't, and missed 3. With a denser mesh (and a metal one layer thicker) or a wider sheet, the binding per atom of 12 clusters of four against free atoms moved by at most 0.09 eV (2%). Heaped less flat moved by at most 0.11 eV (10% of its mean size), but for one case whose new search missed the lowest heap, by 2.0 eV."], "members": [{"member": "Ag", "note": "Its flat form's atoms differ in height by 1.2 Å, so that form isn't a level layer. Its own record lists doubts.", "r²SCAN+rVV10": 0.0, "PBEsol": -0.05}, {"member": "Bi", "note": "Its flat form's atoms differ in height by 1.5 Å, so that form isn't a level layer. Its own record lists doubts.", "r²SCAN+rVV10": 0.14, "RPBE": 0.11, "PBEsol": 0.2}, {"member": "Cu", "note": "A reacted structure lies 1.1 eV lower in r²SCAN+rVV10. Its own record lists doubts.", "r²SCAN+rVV10": 0.01, "RPBE": -0.45, "PBEsol": -0.04}, {"member": "In", "note": "Its flat form's atoms differ in height by 1.0 Å, so that form isn't a level layer. Its own record lists doubts.", "r²SCAN+rVV10": 0.34, "RPBE": 0.16, "PBEsol": 0.3}, {"member": "Pd", "note": "Its flat form's atoms differ in height by 1.2 Å, so that form isn't a level layer. Its own record lists doubts.", "r²SCAN+rVV10": 1.29, "RPBE": 0.98, "PBEsol": 1.21}, {"member": "Pt", "note": "Its flat form's atoms differ in height by 1.1 Å, so that form isn't a level layer. A reacted structure lies 4.6 eV lower in r²SCAN+rVV10. Its own record lists doubts.", "r²SCAN+rVV10": 0.02, "RPBE": -0.15, "PBEsol": -0.04}, {"member": "Sb", "note": "Its flat form's atoms differ in height by 1.1 Å, so that form isn't a level layer. Its own record lists doubts.", "r²SCAN+rVV10": 0.75, "RPBE": 0.28, "PBEsol": 0.78}, {"member": "Sn", "note": "Its flat form's atoms differ in height by 0.9 Å, so that form isn't a level layer. Its own record lists doubts.", "r²SCAN+rVV10": 0.7, "RPBE": 0.33, "PBEsol": 0.7}, {"member": "Zn", "note": "Its flat form's atoms differ in height by 1.0 Å, so that form isn't a level layer. Its own record lists doubts.", "r²SCAN+rVV10": 0.21, "RPBE": 0.03, "PBEsol": 0.24}], "agreement": {"margin": 0.05, "all methods": {"on_each_member's_sign": {"agree": 5, "disagree": 0, "too_close_to_tell": 4}, "on_each_pair's_order": {"agree": 30, "disagree": 1, "too_close_to_tell": 5}}, "PBEsol against r²SCAN+rVV10": {"on_each_member's_sign": {"agree": 6, "disagree": 0, "too_close_to_tell": 3}, "on_each_pair's_order": {"agree": 31, "disagree": 0, "too_close_to_tell": 5}, "mean_difference": -0.0178, "mean_absolute_difference_as_percent_of_the_mean_size": 11.6, "mean_absolute_difference_in_changes_between_members_as_percent_of_their_mean_size": 11.6}, "RPBE against r²SCAN+rVV10": {"on_each_member's_sign": {"agree": 5, "disagree": 0, "too_close_to_tell": 3}, "on_each_pair's_order": {"agree": 24, "disagree": 1, "too_close_to_tell": 3}, "mean_difference": -0.271, "mean_absolute_difference_as_percent_of_the_mean_size": 62.7, "mean_absolute_difference_in_changes_between_members_as_percent_of_their_mean_size": 36.3}}}, {"quantity": "binding per atom, against lone adatoms, in eV", "methods_and_checks": ["Slab DFT in our DFT code, on the lowest flat and heaped clusters that a search with learned potentials and DFT found. Each semilocal method relaxed those, and any hybrid's or VASP's values are single points. A positive binding is a gain. One that breaks or much stretches a bond of the slab counts as reacted, and is used only where no other was found, or where most clusters react. A cluster is heaped if an atom sits on top of others, or stands over 1.2 Å above one and clearly further from the slab, so an upright one counts. Any other is called flat, and can be tilted, puckered or even three-dimensional. Either may be a saddle. This method missed our own marks against measurements. In r²SCAN+rVV10, dimers' binding on metals had a median error of 47% (0.09 eV; always guessing the measured median gives 34%), too strong in 6 of 14, with the right sign in 10 of 11 changes over 0.1 eV. Lone atoms' binding, nearly all on metals, had a median error of 26% (0.53 eV; always guessing the measured median gives 15%), too strong in 21 of 26, with the right sign in 48 of 62 changes over 0.1 eV. Whether the flat cluster of six is the lower gave the observed wetting in 50 of 59 pairs, and wrongly said 'wets' in 9 and 'does not wet' in 0, while guessing that metals alone are wetted gets 50. No nitride, silica or passivated face was among these. The search can miss a form's lowest cluster, and the slab, its mesh or a sheet's cell can be too small. A search of twice the effort from another seed, on 25 random pairs whose surface mostly stays intact, ended over 0.1 eV lower for 8 of 129 structures and as much higher for 1 (by at most 1.2 eV, or 11% of that one's binding against free atoms). It found 6 forms that the first hadn't, and missed 3. With a denser mesh (and a metal one layer thicker) or a wider sheet, the binding per atom of 12 clusters of four against free atoms moved by at most 0.09 eV (2%). Heaped less flat moved by at most 0.11 eV (10% of its mean size), but for one case whose new search missed the lowest heap, by 2.0 eV."], "members": [{"member": "Ag", "note": "Its flat form's atoms differ in height by 1.2 Å, so that form isn't a level layer. Its own record lists doubts.", "r²SCAN+rVV10": 0.04, "RPBE": 0.01, "PBEsol": 0.02}, {"member": "Au", "note": "Its own record lists doubts.", "r²SCAN+rVV10": -0.05, "RPBE": -0.07, "PBEsol": -0.03}, {"member": "Bi", "note": "Its flat form's atoms differ in height by 1.5 Å, so that form isn't a level layer. Its own record lists doubts.", "r²SCAN+rVV10": -0.16, "RPBE": -0.16, "PBEsol": -0.18}, {"member": "Cu", "note": "A reacted structure lies 1.1 eV lower in r²SCAN+rVV10. Its own record lists doubts.", "r²SCAN+rVV10": 0.14, "RPBE": 0.05, "PBEsol": 0.09}, {"member": "In", "note": "Its flat form's atoms differ in height by 1.0 Å, so that form isn't a level layer. Its own record lists doubts.", "r²SCAN+rVV10": 0.04, "RPBE": -0.1, "PBEsol": 0.02}, {"member": "Pd", "note": "Its flat form's atoms differ in height by 1.2 Å, so that form isn't a level layer. Its own record lists doubts.", "r²SCAN+rVV10": -0.21, "RPBE": -0.27, "PBEsol": -0.22}, {"member": "Pt", "note": "Its flat form's atoms differ in height by 1.1 Å, so that form isn't a level layer. A reacted structure lies 4.6 eV lower in r²SCAN+rVV10. Its own record lists doubts.", "r²SCAN+rVV10": -0.4, "RPBE": -0.44, "PBEsol": -0.38}, {"member": "Sb", "note": "Its flat form's atoms differ in height by 1.1 Å, so that form isn't a level layer. Its own record lists doubts.", "r²SCAN+rVV10": -0.27, "RPBE": -0.26, "PBEsol": -0.26}, {"member": "Sn", "note": "Its flat form's atoms differ in height by 0.9 Å, so that form isn't a level layer. Its own record lists doubts.", "r²SCAN+rVV10": -0.01, "RPBE": -0.1, "PBEsol": -0.03}, {"member": "Zn", "note": "Its flat form's atoms differ in height by 1.0 Å, so that form isn't a level layer. Its own record lists doubts.", "r²SCAN+rVV10": 0.26, "RPBE": 0.15, "PBEsol": 0.19}], "agreement": {"margin": 0.04, "all methods": {"on_each_member's_sign": {"agree": 6, "disagree": 0, "too_close_to_tell": 4}, "on_each_pair's_order": {"agree": 38, "disagree": 0, "too_close_to_tell": 7}}, "RPBE against r²SCAN+rVV10": {"on_each_member's_sign": {"agree": 7, "disagree": 0, "too_close_to_tell": 3}, "on_each_pair's_order": {"agree": 39, "disagree": 0, "too_close_to_tell": 6}, "mean_difference": -0.057, "mean_absolute_difference_as_percent_of_the_mean_size": 37.3, "mean_absolute_difference_in_changes_between_members_as_percent_of_their_mean_size": 25.0}, "PBEsol against r²SCAN+rVV10": {"on_each_member's_sign": {"agree": 6, "disagree": 0, "too_close_to_tell": 4}, "on_each_pair's_order": {"agree": 41, "disagree": 0, "too_close_to_tell": 4}, "mean_difference": -0.016, "mean_absolute_difference_as_percent_of_the_mean_size": 16.5, "mean_absolute_difference_in_changes_between_members_as_percent_of_their_mean_size": 13.8}}}, {"quantity": "energy per atom over the bulk metal, in eV", "methods_and_checks": ["Slab DFT in our DFT code, on the lowest flat and heaped clusters that a search with learned potentials and DFT found. Each semilocal method relaxed those, and any hybrid's or VASP's values are single points. A positive binding is a gain. One that breaks or much stretches a bond of the slab counts as reacted, and is used only where no other was found, or where most clusters react. A cluster is heaped if an atom sits on top of others, or stands over 1.2 Å above one and clearly further from the slab, so an upright one counts. Any other is called flat, and can be tilted, puckered or even three-dimensional. Either may be a saddle. This method missed our own marks against measurements. In r²SCAN+rVV10, dimers' binding on metals had a median error of 47% (0.09 eV; always guessing the measured median gives 34%), too strong in 6 of 14, with the right sign in 10 of 11 changes over 0.1 eV. Lone atoms' binding, nearly all on metals, had a median error of 26% (0.53 eV; always guessing the measured median gives 15%), too strong in 21 of 26, with the right sign in 48 of 62 changes over 0.1 eV. Whether the flat cluster of six is the lower gave the observed wetting in 50 of 59 pairs, and wrongly said 'wets' in 9 and 'does not wet' in 0, while guessing that metals alone are wetted gets 50. No nitride, silica or passivated face was among these. The search can miss a form's lowest cluster, and the slab, its mesh or a sheet's cell can be too small. A search of twice the effort from another seed, on 25 random pairs whose surface mostly stays intact, ended over 0.1 eV lower for 8 of 129 structures and as much higher for 1 (by at most 1.2 eV, or 11% of that one's binding against free atoms). It found 6 forms that the first hadn't, and missed 3. With a denser mesh (and a metal one layer thicker) or a wider sheet, the binding per atom of 12 clusters of four against free atoms moved by at most 0.09 eV (2%). Heaped less flat moved by at most 0.11 eV (10% of its mean size), but for one case whose new search missed the lowest heap, by 2.0 eV."], "members": [{"member": "Ag", "note": "Its flat form's atoms differ in height by 1.2 Å, so that form isn't a level layer. Its own record lists doubts.", "r²SCAN+rVV10": 0.62, "RPBE": 0.39, "PBEsol": 0.61}, {"member": "Au", "note": "Its own record lists doubts.", "r²SCAN+rVV10": 0.38, "RPBE": 0.15, "PBEsol": 0.37}, {"member": "Cu", "note": "A reacted structure lies 1.1 eV lower in r²SCAN+rVV10. Its own record lists doubts.", "r²SCAN+rVV10": 0.81, "RPBE": 0.66, "PBEsol": 0.8}, {"member": "Pd", "note": "Its flat form's atoms differ in height by 1.2 Å, so that form isn't a level layer. Its own record lists doubts.", "r²SCAN+rVV10": 0.43, "RPBE": 0.3, "PBEsol": 0.46}, {"member": "Pt", "note": "Its flat form's atoms differ in height by 1.1 Å, so that form isn't a level layer. A reacted structure lies 4.6 eV lower in r²SCAN+rVV10. Its own record lists doubts.", "r²SCAN+rVV10": 0.71, "RPBE": 0.56, "PBEsol": 0.77}, {"member": "Zn", "note": "Its flat form's atoms differ in height by 1.0 Å, so that form isn't a level layer. Its own record lists doubts.", "r²SCAN+rVV10": 0.3, "RPBE": 0.23, "PBEsol": 0.31}], "agreement": {"margin": 0.04, "all methods": {"on_each_member's_sign": {"agree": 6, "disagree": 0}, "on_each_pair's_order": {"agree": 13, "disagree": 1, "too_close_to_tell": 1}}, "RPBE against r²SCAN+rVV10": {"on_each_member's_sign": {"agree": 6, "disagree": 0}, "on_each_pair's_order": {"agree": 14, "disagree": 1}, "mean_difference": -0.16, "mean_absolute_difference_as_percent_of_the_mean_size": 29.5, "mean_absolute_difference_in_changes_between_members_as_percent_of_their_mean_size": 29.5}, "PBEsol against r²SCAN+rVV10": {"on_each_member's_sign": {"agree": 6, "disagree": 0}, "on_each_pair's_order": {"agree": 14, "disagree": 0, "too_close_to_tell": 1}, "mean_difference": 0.0117, "mean_absolute_difference_as_percent_of_the_mean_size": 4.0, "mean_absolute_difference_in_changes_between_members_as_percent_of_their_mean_size": 13.1}}}]}